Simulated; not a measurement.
{"title": "Diffusion of Nb through Ti₂AlN, as an interstitial", "series": ["Guests in Ti₂AlN, between the sites", "Nb in conducting nitrides, between the sites"], "method": "Plane-wave PAW DFT in our DFT code, in a neutral periodic cell of the ideal crystal, of fixed size, at 0 K, with no zero-point energy or spin–orbit coupling. The learned potential PET-OMat-S 1.0 proposed starting structures, and gives none of the values. r²SCAN relaxed them with quicker settings: a 2×2×2 k-mesh, a smearing of 0.2 eV, coarser grids, larger cores for a host's late metals, and plane waves that fade out around 390 eV. r²SCAN's energies are single points at those structures, on a 6×6×5 mesh (interpolated from a coarser one) with that cutoff at 510 eV and a search for lower electronic and magnetic states, and are extrapolated from a smearing of 0.1 eV to none. PBEsol, RPBE and optB86b-vdW gave single points on the coarse mesh, with spin only where r²SCAN has moments and with those structures stretched to each one's own lattice, and take r²SCAN's correction for the mesh.", "search": "Since a low form had been set aside, a wider search let a displaced atom go about 5.9 Å from the guest, in place of 4.7. That one isn't kept. In the one that is, the potential found 36 forms and tried 95 paths between them. Over all the searches, r²SCAN made 55 relaxations, screened the saddles that could matter by single points, and made 34 climbing-image elastic bands, from bent starts. No saddle's vibrations were calculated. The search lets the guest push out a host atom that stays near, but adds no other defect to the ideal crystal. This is diffusion through the perfect lattice, while in a real film grain boundaries are often much faster.", "definitions": "The migration barrier is the highest saddle of the lowest path found on which the guest can travel without end, over the defect's lowest form. The highest saddle over the guest's own element is the solution energy plus the barrier. The guest comes from body-centred cubic Nb. A relaxation volume is by how much the defect would swell the crystal at a fixed shape (which the bulk modulus also assumes), and directions are on the conventional cell's three axes.", "known_errors": "Interstitials' barriers in compounds haven't been checked against measurements. In tests, a final mesh 1.6 times as dense moved 9 barriers by 0.01 eV on average (0.4% of their size, and 0.03 eV at most), and 21 vacancies' formation energies by 0.03 eV on average (1.4% of their size, and 0.13 eV at most). Cells of twice the size moved 14 barriers by 0.09 eV on average (3.0% of their size, and 0.39 eV at most), and 12 vacancies' formation energies by 0.07 eV on average (2.3% of their size, and 0.29 eV at most). VASP in our DFT code's place moved 7 barriers by 0.01 eV on average (0.3% of their size, and 0.02 eV at most), and 4 vacancies' formation energies by 0.01 eV on average (0.3% of their size, and 0.02 eV at most). The search can miss a lower path or form. Of 53 routes that a test searched again, twice as hard and with other potentials, 4 ended with a saddle or a resting form over 0.1 eV lower, and 2 with one that much higher, by up to 23% of the barrier. ", "host": {"name": "Ti₂AlN", "structure": "layered MAX phase", "space_group": "P6_3/mmc (194)", "r²SCAN lattice constants, Å": [2.977, 2.977, 13.621], "r²SCAN bulk modulus, GPa": 167, "supercell": "128 sites, at least 11.91 Å from their images", "formation energy, eV per atom": {"r²SCAN": -1.3, "PBEsol": -1.29, "RPBE": -1.07, "optB86b-vdW": -1.28}, "r²SCAN mean Bader charges, e": {"Ti": 1.36, "Al": -0.84, "N": -1.88}}, "values": {"migration barrier, eV": {"r²SCAN": 0.66, "PBEsol": 0.51, "RPBE": 0.57, "optB86b-vdW": 0.51}, "solution energy, eV": {"r²SCAN": 3.15, "PBEsol": 3.45, "RPBE": 3.2, "optB86b-vdW": 3.29}, "highest saddle over the guest's own element, eV": {"r²SCAN": 3.82, "PBEsol": 3.95, "RPBE": 3.77, "optB86b-vdW": 3.81}, "directions": "That barrier is for travel within the (0 0 1) plane or any equivalent. No way in all three dimensions was established.", "agreement": "r²SCAN, PBEsol, RPBE and optB86b-vdW put the migration barrier from 0.51 to 0.66 eV, a spread of 23% of r²SCAN's value."}, "rates": {"about": "Each is log₁₀ of a rate in s⁻¹, as ν exp(−E/kT) with that functional's energy. ν is 2 THz, the frequency in a sine-shaped well of the limiting hop's r²SCAN height, length and mass. That leaves out the entropy and the number of equivalent hops, which can add two or more decades, and an error of 0.1 eV is 0.75 decades at 400 °C.", "one interstitial's passages over the highest saddle": {"100 °C": {"r²SCAN": 3.3, "PBEsol": 5.5, "RPBE": 4.6, "optB86b-vdW": 5.4}, "400 °C": {"r²SCAN": 7.3, "PBEsol": 8.5, "RPBE": 8.0, "optB86b-vdW": 8.4}, "800 °C": {"r²SCAN": 9.2, "PBEsol": 9.9, "RPBE": 9.6, "optB86b-vdW": 9.9}}}, "the lowest form, in r²SCAN": {"form": "The guest is on a site of Al, 0.01 Å from its centre. Empty or shared site: Al (6.0 Å from the guest). An atom of Al (4.6 Å from the guest) lies off the sites, 2.33 Å from an atom of Al. An atom of Al (5.2 Å from the guest) lies off the sites, 2.33 Å from an atom of Al.", "guest's nearest atoms' distances, Å": {"Al": [2.69, 2.72, 2.91, 2.96, 2.97, 3.05], "Ti": [2.84, 2.84, 2.86, 2.87, 2.87, 2.87]}, "guest's moment, μB": 0.0, "relaxation volume, Å³": 16.0, "atoms around the guest (x y z from it, Å)": "Al -1.79 2.01 0.00; Al 1.28 -2.40 0.00; Ti 1.48 0.85 2.26; Ti 1.48 0.85 -2.26; Ti -0.01 -1.71 2.30; Ti -0.01 -1.71 -2.30; Ti -1.48 0.82 2.31; Ti -1.48 0.82 -2.32; Al 1.55 2.47 0.00; Al -1.47 -2.57 0.00; Al 2.97 0.03 0.00; Al -3.04 -0.19 0.00"}, "the highest saddle, in r²SCAN": {"on a hop in which": "an atom of Al moves 2.61 Å, the guest moves 2.15 Å, an atom of Al moves 1.71 Å and an atom of Al moves 1.68 Å", "guest's nearest atoms' distances, Å": {"Al": [2.49, 2.51, 2.69, 2.75], "Ti": [2.5, 2.5, 3.15, 3.15, 3.23, 3.23]}, "guest's moment, μB": 0.0, "relaxation volume, Å³": 15.9, "atoms around the guest (x y z from it, Å)": "Al -1.73 -1.80 0.00; Ti 0.79 -0.36 2.35; Ti 0.79 -0.36 -2.35; Al 0.80 2.38 0.00; Al 2.38 -1.26 0.00; Al -2.34 1.45 0.00; Ti -2.21 -0.32 -2.23; Ti -2.21 -0.32 2.23; Ti -0.74 2.22 2.23; Ti -0.74 2.22 -2.23"}, "path": {"about": "Energies here are r²SCAN's with the quicker settings, over form A, which is the lowest with the final ones. These hops can be repeated without end, and each round advances the guest by 2.98 Å along [0 1 0] on average.", "forms": {"A": {"energy, eV": 0.0, "form": "The guest is on a site of Al, 0.01 Å from its centre. Empty or shared site: Al (6.0 Å from the guest). An atom of Al (4.6 Å from the guest) lies off the sites, 2.33 Å from an atom of Al. An atom of Al (5.2 Å from the guest) lies off the sites, 2.33 Å from an atom of Al."}, "B": {"energy, eV": 0.55, "form": "The guest lies off the sites, 0.83 Å from the nearest. Empty or shared sites: Al (0.8 Å from the guest), Al (3.8 Å from the guest). An atom of Al (2.4 Å from the guest) lies off the sites, 2.32 Å from an atom of Al. An atom of Al (4.2 Å from the guest) lies off the sites, 2.32 Å from an atom of Al."}, "C": {"energy, eV": 0.19, "form": "The guest is on a site of Al, 0.06 Å from its centre. An atom of Al (3.3 Å from the guest) lies off the sites, 2.29 Å from an atom of Al."}}, "hops": [{"from": "B", "to": "C", "in which": "an atom of Al moves 1.57 Å and an atom of Al moves 1.12 Å", "top, eV": 0.56}, {"from": "C", "to": "B", "in which": "an atom of Al moves 1.57 Å and an atom of Al moves 1.12 Å", "top, eV": 0.56}, {"from": "B", "to": "A", "in which": "an atom of Al moves 2.61 Å, the guest moves 2.15 Å, an atom of Al moves 1.71 Å and an atom of Al moves 1.68 Å", "top, eV": 0.67}, {"from": "A", "to": "A", "in which": "an atom of Al moves 1.25 Å and an atom of Al moves 1.25 Å", "top, eV": 0.07}, {"from": "A", "to": "B", "in which": "an atom of Al moves 2.61 Å, the guest moves 2.15 Å, an atom of Al moves 1.71 Å and an atom of Al moves 1.68 Å", "top, eV": 0.67}]}, "run_times": ["r²SCAN relaxation of the perfect supercell, in our DFT code (128 atoms): 70 s on 16 vCPUs (AMD EPYC).", "r²SCAN single points at the full cutoff, on the fine mesh with a search for lower electronic states, and on the coarse mesh, in our DFT code (128 atoms): 373 s on 32 vCPUs (AMD EPYC).", "single points in PBEsol, RPBE, optB86b-vdW, in our DFT code (128 atoms): 147 s on 8 vCPUs (AMD EPYC).", "relaxations of a reference crystal or molecule in each functional, in our DFT code, 10 runs (1 to 8 atoms): 6 to 39 s each on 8 vCPUs (AMD EPYC, Intel Xeon).", "a search for forms and paths with the learned potential PET-OMat-S 1.0, which only proposes structures, 2 runs (129 atoms): 1,486 to 1,493 s each on 8 vCPUs (Intel Xeon).", "a stretch of the search for the lowest path, which is many r²SCAN relaxations and elastic bands, in our DFT code, 2 runs (129 atoms): 562 to 703 s each on one H100.", "r²SCAN single points at the full cutoff, on the fine mesh with a search for lower electronic states, and on the coarse mesh, in our DFT code, 4 runs (129 atoms): 39 to 47 s each on one H100.", "single points in PBEsol, RPBE, optB86b-vdW, in our DFT code (129 atoms): 28 s on one H100."]}